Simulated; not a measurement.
{"formula": "Li2HfPd2", "space_group": "I4/mmm", "property": "orbital make-up of the electronic states", "method": {"name": "r²SCAN, with Löwdin's projections of the states", "program": "our DFT code", "known_error": "In our tests on 61 crystals, our DFT code and VASP agreed within 0.05 eV on a centre and 1 point on a share nine times in ten, but another choice of orbitals often changes a share by 10 to 60% of itself, and typically moves a centre by 0.1 eV, or by 0.3 for an early metal's d and 0.7 for a metal's p."}, "notes": ["Our DFT code projects the states on free atoms' orbitals, made orthogonal by Löwdin's method, and our own script averages over energy, so counts and shares are approximate.", "A shell's centre is the mean energy of the middle 80% of its filled states, over all its element's atoms, and its marks are the means around their 10% and 90% points. Its count includes its share of the bonds, so a formally empty shell has one too.", "Energies are from the Fermi level, and states are counted down to −12 eV, or −17 for Hf 5d. A shell may have gaps between its marks, so its centre is a mean and needn't be a level. Weight in a distant band can pull a mark far out, and the centre too.", "Densities of states are of both spins, and are converged to about 5%, except beside narrow peaks and in dips. Those at the Fermi level are averaged over about 0.1 eV, so beside a steep edge they take in its tail.", "These states are calculated without spin–orbit coupling, which would split Hf 5d."], "caution": "Some of these results are doubtful; see the notes after them.", "values": {"filled_shells": {"Hf 5d": {"electrons_per_atom": 2.9, "centre_eV": -2.94, "lower_mark_eV": -4.9, "upper_mark_eV": -0.4}, "Pd 4d": {"electrons_per_atom": 9.3, "centre_eV": -3.55, "lower_mark_eV": -4.7, "upper_mark_eV": -2.3}}, "states_at_the_fermi_level_per_eV_per_atom": 0.44, "mean_states_per_eV_per_atom_in_ranges_from_the_fermi_level": {"−1.5 to 0 eV": 0.37, "−0.3 to 0 eV": 0.42, "0 to 0.3 eV": 0.43, "0 to 1.5 eV": 0.49}, "shares_at_the_fermi_level_percent": {"Hf 5d": 39, "Pd 4d": 15, "the rest": 46}, "states_at_the_fermi_level_per_eV_per_atom_of_its_element": {"Hf 5d": 0.86, "Pd 4d": 0.16}}, "structure": {"cell": {"a": 3.286, "c": 15.003}, "sites": [["Li", "4e", 0, 0, 0.2026], ["Hf", "2a", 0, 0, 0], ["Pd", "4e", 0, 0, 0.3995]], "relaxed_in": "r²SCAN", "starting_structure": "a guess, made by putting other elements into another crystal's structure, and relaxing or resizing it with learned potentials"}, "ground_state": {"method": "r²SCAN", "program": "our DFT code", "energy_above_hull_meV_per_atom": 0, "magnetic_order": "none"}, "notes_on_the_results": {"notes": ["Within 1.5 eV of the Fermi level the density of states, per eV and atom and averaged over about 0.1 eV, is highest (0.69) at +1.15 eV. Within 1.5 eV of the Fermi level it is lowest (0.22) at −0.85 eV.", "The rest of the states lies in shells that aren't named, such as most elements' outer s, or in no orbital, as between the atoms. At the Fermi level it is so large that the named shells are a poor description. Most metals' empty p shells aren't projected on, so their neighbours' counts and shares take in part of that weight."]}, "run_times": {"this_property": ["Our DFT code, r²SCAN single point with density of states (5 atoms, 11×11×11 k-mesh, 20×20×20 k-mesh for the density of states): 15 s on 16 vCPUs (Intel Xeon)."]}}